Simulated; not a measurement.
{"property": "energy of slip along a plane", "host": "ScN", "host_structure": "rock-salt", "slip": "slip by 1/2[1 -1 0] on (1 1 0)", "series": ["The slip by 1/2[1 -1 0] on (1 1 0) in rock-salt crystals", "Slip in rock-salt ScN"], "definition": "It's the generalised stacking-fault energy: the excess over the perfect crystal, for each unit of area, as the crystal above a plane slips on that below. Its highest value is the unstable fault energy, and isn't a dislocation's Peierls barrier. On the straight path the atoms and the cell relax only along the normal. Its second half mirrors its first. No atom relaxes along the vector, and the plane keeps its smallest cell, so a lower route may exist.", "method": "r²SCAN, with plane waves and PAW, in a leaning periodic cell of 28 atoms with no vacuum, and one slip plane in its 22 Å. The learned potential PET-MAD mapped 121 shifts, up to 1.1 Å to either side of the straight path. It found no route over 4% lower, and r²SCAN's top fell by under 2% when it was shaken and freed sideways. The plane waves faded out smoothly about a cutoff of 510 eV, with Gaussian smearing of 0.05 eV, and energies are taken to zero width. It was relaxed on 9×6×1 (generalised) k-points, and its energy is on 14×10×1. The DFT code's search for lower electronic states ran on each final structure, and included magnetic ones. HSE06, PBEsol and LDA repeated the highest points as single points on r²SCAN's structures, at 480, 480 and 480 eV. The structures were scaled by 0.993 for PBEsol and 0.985 for LDA, which brings the pure host to that functional's own volume. HSE06 took the coarser mesh, and its energies add r²SCAN's change from that to the finer one. There is no spin–orbit coupling, and no vibration or temperature. Neighbours are listed out to 2.74 Å, or to 1.22 times the nearest one's distance if that is more.", "known_errors": "The energy of slip hasn't been checked against measurements. Cells half as long again moved six curves' tops by 0.3% on average. A search on a wider grid, with about four times the points, found no lower unbroken path for any of 20 curves drawn at random.", "geometry_r2SCAN": {"vector_in_the_printed_cells_ang": [3.18, 0.0, 0.0], "its_length_ang": 3.18, "gap_between_the_atomic_planes_ang": 1.59}, "straight_path": {"highest_energy_mJ_per_m2": {"r2SCAN": 1559, "HSE06": 1570, "PBEsol": 1622, "LDA": 1749}, "agreement": "The methods agree on the sign. They span 190, or 12% of their mean size.", "its_share_of_the_vector": 0.5, "steepest_slope_r2SCAN_GPa": 16.22, "curve_r2SCAN": {"share_of_the_vector": [0.083, 0.167, 0.25, 0.333, 0.417, 0.5], "energy_mJ_per_m2": [213, 627, 1018, 1314, 1497, 1559], "restoring_stress_GPa": [13.92, 15.93, 13.15, 9.11, 4.64, -0.01], "expansion_along_the_normal_ang": [0.04, 0.12, 0.21, 0.28, 0.32, 0.34], "gap_on_the_mesh_eV": [0.44, 0.48, 0.5, 0.48, 0.43, 0.42], "shortest_distance_across_the_plane_ang": ["Sc–N 2.13", "N–Sc 2.09", "N–Sc 2.08", "Sc–N 2.09", "Sc–N 2.09", "Sc–N 2.10"]}, "at_the_highest_point_r2SCAN": {"on_the_coarser_mesh_mJ_per_m2": 1556, "nearest_inequivalent_atoms": [{"element": "Sc", "height_ang": -4.16, "neighbours_ang": "2 N at 2.218, 2 N at 2.249, 2 N at 2.300", "bader_charge_e": 1.88}, {"element": "Sc", "height_ang": -2.5, "neighbours_ang": "2 N at 2.155, 2 N at 2.249, 2 N at 2.302", "bader_charge_e": 1.88}, {"element": "N", "height_ang": -2.5, "neighbours_ang": "2 Sc at 2.160, 2 Sc at 2.249, 2 Sc at 2.300", "bader_charge_e": -1.88}, {"element": "N", "height_ang": -1.05, "neighbours_ang": "1 Sc at 2.097, 2 Sc at 2.155, 2 Sc at 2.249", "bader_charge_e": -1.84}, {"element": "Sc", "height_ang": -1.04, "neighbours_ang": "1 N at 2.097, 2 N at 2.160, 2 N at 2.249", "bader_charge_e": 1.84}, {"element": "N", "height_ang": 1.06, "neighbours_ang": "1 Sc at 2.097, 2 Sc at 2.155, 2 Sc at 2.249", "bader_charge_e": -1.84}], "cell_ang": [[3.18, 0.0, 0.0], [0.0, 4.498, 0.0], [-1.59, 0.0, 22.599]], "atoms_ang": ["Sc 1.590 2.249 0.860", "N 1.590 0.000 0.857", "Sc 0.000 0.000 2.464", "N 0.000 2.249 2.467", "Sc 1.590 2.249 4.037", "N 1.590 0.000 4.033", "Sc 0.000 0.000 5.652", "N 0.000 2.249 5.657", "Sc 1.590 2.249 7.204", "N 1.590 0.000 7.200", "Sc 0.000 0.000 8.864", "N 0.000 2.249 8.866", "Sc 1.590 2.249 10.327", "N 1.590 0.000 10.318", "Sc 1.590 0.000 12.415", "N 1.590 2.249 12.424", "Sc 0.000 2.249 13.877", "N 0.000 0.000 13.876", "Sc 1.590 0.000 15.538", "N 1.590 2.249 15.542", "Sc 0.000 2.249 17.089", "N 0.000 0.000 17.084", "Sc 1.590 0.000 18.704", "N 1.590 2.249 18.708", "Sc 0.000 2.249 20.278", "N 0.000 0.000 20.274", "Sc 1.590 0.000 21.881", "N 1.590 2.249 21.884"]}}, "perfect_crystal_r2SCAN": {"space_group": "Fm-3m (225)", "unstrained_cell_to_which_the_indices_refer": {"a_ang": 4.498, "b_ang": 4.498, "c_ang": 4.498, "alpha": 90.0, "beta": 90.0, "gamma": 90.0}, "bulk_modulus_at_fixed_shape_and_sites_GPa": 213, "unstrained_gap_eV": 0.33, "atoms": [{"element": "Sc", "neighbours_ang": "6 N at 2.249", "bader_charge_e": 1.88}, {"element": "N", "neighbours_ang": "6 Sc at 2.249", "bader_charge_e": -1.88}]}, "run_times": ["r²SCAN relaxation of the perfect crystal, in the DFT code (2 atoms): 12 s on 8 vCPUs (AMD EPYC).", "a search of paths of slip on the learned potential PET-MAD (16 atoms): 41 s on 16 vCPUs (AMD EPYC).", "r²SCAN single points of the perfect crystal, in the DFT code (28 atoms): 243 s on 8 vCPUs (Intel Xeon).", "r²SCAN relaxations and single points along a slip, in the DFT code, 7 runs (28 atoms): 107 to 432 s each on 16 vCPUs (AMD EPYC, Intel Xeon).", "HSE06 single points on r²SCAN's structures, in the DFT code (28 atoms): 531 s on 16 vCPUs (Intel Xeon 6975P-C).", "PBEsol search for the perfect crystal's volume, in the DFT code (2 atoms): 7 s on 8 vCPUs (AMD EPYC 9755).", "PBEsol single points on r²SCAN's structures, in the DFT code (28 atoms): 160 s on 16 vCPUs (Intel Xeon 6975P-C).", "LDA search for the perfect crystal's volume, in the DFT code (2 atoms): 6 s on 8 vCPUs (AMD EPYC 9755).", "LDA single points on r²SCAN's structures, in the DFT code (28 atoms): 201 s on 16 vCPUs (AMD EPYC 9755)."]}